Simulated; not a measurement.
{"series": "Wet etching by HF₂⁻, with 3 further water molecules: Ge–SiH₃, with OH or F on the centre", "what_changes": "the number of F groups on the centre", "about": "These values are gathered from the members' own records, and the series may have further members that aren't given here. A pair of members is compared in the methods that have both. The methods disagree on it if two put it in opposite orders, each by more than any stated margin, and it's otherwise too close to tell if one is within that margin. Signs are counted likewise. A percentage is null where the mean size is within the margin. Agreement between methods doesn't show that they're right.", "quantities": [{"quantity": "the free-energy barrier at 25 °C, in kJ/mol, as the largest rise from the separate reactants, their complex or an intermediate", "methods_and_checks": ["Each cluster is a free molecule, whose name gives the bond that breaks after a dash, or as atoms 1 and 2 of its SMILES, and one step's rate isn't a film's etch rate. The functionals' values are def2-TZVPD single points by PySCF 2.15.1, in SMD water unless another continuum is named, on B3LYP-D4's structures, which a learned potential proposed, and with B3LYP-D4's vibrations. Any CCSD(T) is Psi4 1.11's DLPNO, with MP2's correction to the basis limit and ωB97M-V's solvation. The separate reactants are the cluster alone, and the etchant with its waters, each at 1 mol/L but for water, which is pure. Every method's barrier is along the path whose top is the lowest found by ωB97M-V, though it may start from a minimum beside that path, and every method's highest free energy is on that same path, which needn't be the lowest by the other methods. These calculations missed their check against measurements. ωB97M-V's barriers are 13 kJ/mol (17%) off on average for molecules in water, and order 49 of 53 clearly different pairs rightly, but its differences are about as far off as the measured ones are large. Against films' etch rates it's 27 kJ/mol (30%) off for Si, Ge and their compounds, and 44 (54%) too low for metals' oxides. It orders only 24 of 35 clear pairs of films rightly, and wrongly makes nitride faster than silica in dilute HF, and Ge slower than Si in H₂O₂."], "members": [{"member": "Ge(OH)₃–SiH₃", "note": "Associative.", "ωB97M-V": 171.5, "PBE0-D3(BJ)": 154.7, "r²SCAN-D4": 143.8, "LC-ωPBE-D3(BJ)": 178.0, "ωB97M-V in C-PCM": 161.1}, {"member": "Ge(OH)₂F–SiH₃", "note": "Associative. Its record lists a doubt.", "ωB97M-V": 162.0, "PBE0-D3(BJ)": 163.6, "r²SCAN-D4": 149.3, "LC-ωPBE-D3(BJ)": 183.7, "ωB97M-V in C-PCM": 149.5}, {"member": "Ge(OH)F₂–SiH₃", "note": "Associative.", "ωB97M-V": 156.9, "PBE0-D3(BJ)": 153.2, "r²SCAN-D4": 129.8, "LC-ωPBE-D3(BJ)": 170.7, "ωB97M-V in C-PCM": 150.1}, {"member": "GeF₃–SiH₃", "note": "Associative.", "ωB97M-V": 142.7, "PBE0-D3(BJ)": 139.6, "r²SCAN-D4": 115.8, "LC-ωPBE-D3(BJ)": 150.8, "ωB97M-V in C-PCM": 136.5}], "agreement": {"margin": 4.0, "all methods": {"on_each_member's_sign": {"agree": 4, "disagree": 0}, "on_each_pair's_order": {"agree": 3, "disagree": 1, "too_close_to_tell": 2}}, "PBE0-D3(BJ) against ωB97M-V": {"on_each_member's_sign": {"agree": 4, "disagree": 0}, "on_each_pair's_order": {"agree": 4, "disagree": 1, "too_close_to_tell": 1}, "mean_difference": -5.5, "mean_absolute_difference_as_percent_of_the_mean_size": 4.0, "mean_absolute_difference_in_changes_between_members_as_percent_of_their_mean_size": 61.0}, "r²SCAN-D4 against ωB97M-V": {"on_each_member's_sign": {"agree": 4, "disagree": 0}, "on_each_pair's_order": {"agree": 5, "disagree": 1}, "mean_difference": -23.6, "mean_absolute_difference_as_percent_of_the_mean_size": 14.9, "mean_absolute_difference_in_changes_between_members_as_percent_of_their_mean_size": 49.4}, "LC-ωPBE-D3(BJ) against ωB97M-V": {"on_each_member's_sign": {"agree": 4, "disagree": 0}, "on_each_pair's_order": {"agree": 5, "disagree": 1}, "mean_difference": 12.5, "mean_absolute_difference_as_percent_of_the_mean_size": 7.9, "mean_absolute_difference_in_changes_between_members_as_percent_of_their_mean_size": 56.1}, "ωB97M-V in C-PCM against ωB97M-V": {"on_each_member's_sign": {"agree": 4, "disagree": 0}, "on_each_pair's_order": {"agree": 5, "disagree": 0, "too_close_to_tell": 1}, "mean_difference": -8.98, "mean_absolute_difference_as_percent_of_the_mean_size": 5.7, "mean_absolute_difference_in_changes_between_members_as_percent_of_their_mean_size": 24.6}}}, {"quantity": "the path's highest free energy above the separate reactants at 25 °C, in kJ/mol", "methods_and_checks": ["Each cluster is a free molecule, whose name gives the bond that breaks after a dash, or as atoms 1 and 2 of its SMILES, and one step's rate isn't a film's etch rate. The functionals' values are def2-TZVPD single points by PySCF 2.15.1, in SMD water unless another continuum is named, on B3LYP-D4's structures, which a learned potential proposed, and with B3LYP-D4's vibrations. Any CCSD(T) is Psi4 1.11's DLPNO, with MP2's correction to the basis limit and ωB97M-V's solvation. The separate reactants are the cluster alone, and the etchant with its waters, each at 1 mol/L but for water, which is pure. Every method's barrier is along the path whose top is the lowest found by ωB97M-V, though it may start from a minimum beside that path, and every method's highest free energy is on that same path, which needn't be the lowest by the other methods. These calculations missed their check against measurements. ωB97M-V's barriers are 13 kJ/mol (17%) off on average for molecules in water, and order 49 of 53 clearly different pairs rightly, but its differences are about as far off as the measured ones are large. Against films' etch rates it's 27 kJ/mol (30%) off for Si, Ge and their compounds, and 44 (54%) too low for metals' oxides. It orders only 24 of 35 clear pairs of films rightly, and wrongly makes nitride faster than silica in dilute HF, and Ge slower than Si in H₂O₂."], "members": [{"member": "Ge(OH)₃–SiH₃", "ωB97M-V": 171.5, "PBE0-D3(BJ)": 154.7, "r²SCAN-D4": 143.8, "LC-ωPBE-D3(BJ)": 178.0, "ωB97M-V in C-PCM": 161.1}, {"member": "Ge(OH)₂F–SiH₃", "ωB97M-V": 162.0, "PBE0-D3(BJ)": 163.6, "r²SCAN-D4": 149.3, "LC-ωPBE-D3(BJ)": 183.7, "ωB97M-V in C-PCM": 149.5}, {"member": "Ge(OH)F₂–SiH₃", "ωB97M-V": 156.9, "PBE0-D3(BJ)": 153.2, "r²SCAN-D4": 126.0, "LC-ωPBE-D3(BJ)": 170.7, "ωB97M-V in C-PCM": 145.9}, {"member": "GeF₃–SiH₃", "ωB97M-V": 142.7, "PBE0-D3(BJ)": 139.6, "r²SCAN-D4": 105.5, "LC-ωPBE-D3(BJ)": 150.8, "ωB97M-V in C-PCM": 134.3}], "agreement": {"margin": 4.0, "all methods": {"on_each_member's_sign": {"agree": 4, "disagree": 0}, "on_each_pair's_order": {"agree": 3, "disagree": 1, "too_close_to_tell": 2}}, "PBE0-D3(BJ) against ωB97M-V": {"on_each_member's_sign": {"agree": 4, "disagree": 0}, "on_each_pair's_order": {"agree": 4, "disagree": 1, "too_close_to_tell": 1}, "mean_difference": -5.5, "mean_absolute_difference_as_percent_of_the_mean_size": 4.0, "mean_absolute_difference_in_changes_between_members_as_percent_of_their_mean_size": 61.0}, "r²SCAN-D4 against ωB97M-V": {"on_each_member's_sign": {"agree": 4, "disagree": 0}, "on_each_pair's_order": {"agree": 5, "disagree": 1}, "mean_difference": -27.1, "mean_absolute_difference_as_percent_of_the_mean_size": 17.1, "mean_absolute_difference_in_changes_between_members_as_percent_of_their_mean_size": 83.8}, "LC-ωPBE-D3(BJ) against ωB97M-V": {"on_each_member's_sign": {"agree": 4, "disagree": 0}, "on_each_pair's_order": {"agree": 5, "disagree": 1}, "mean_difference": 12.5, "mean_absolute_difference_as_percent_of_the_mean_size": 7.9, "mean_absolute_difference_in_changes_between_members_as_percent_of_their_mean_size": 56.1}, "ωB97M-V in C-PCM against ωB97M-V": {"on_each_member's_sign": {"agree": 4, "disagree": 0}, "on_each_pair's_order": {"agree": 5, "disagree": 0, "too_close_to_tell": 1}, "mean_difference": -10.6, "mean_absolute_difference_as_percent_of_the_mean_size": 6.7, "mean_absolute_difference_in_changes_between_members_as_percent_of_their_mean_size": 14.1}}}]}